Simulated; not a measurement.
{"material": "I4/mmm Pt₂Si(112) on I-42d ZnSnP₂(110)", "family": "metals on semiconductors and insulators", "design": {"substrate": "ZnSnP2", "film": "Pt2Si", "fit": 1}, "method": "One abrupt interface between two stoichiometric slabs in vacuum, at 0 K, with the film strained to the substrate. Indices are on the axes of each space group's standard setting. Each crystal was relaxed beforehand in r²SCAN+rVV10 in VASP. The learned potential PET-MAD ranked its faces and endings, and with D3 chose the arrangement, and but for magnetic metals and some other magnets set the film's thinning and inner displacements and each slab's far face, which DFT holds as they are. r²SCAN+rVV10 in our DFT code (PAW, 480 eV, dipole correction) relaxed up to 6 Å on each side of the interface, and the same atoms of each slab alone, for up to three pairs of endings. The values are those of the pair with the highest work of separation less the cost of its two cuts, which is the potential's less what the bare slabs gain in DFT. Band edges are those of the unstrained bulk crystals in HSE06, plus any spin–orbit shift from r²SCAN in VASP, lined up by the atoms' potentials in each slab's middle, and followed to the interface along any field there.", "check_against_measurements": {"summary": "The barriers were compared with published measurements on 249 pairs, whatever face was measured and with a pair's two barriers related by its measured gap, and were 0.45 eV off for electrons and 0.53 for holes (root mean square), with the largest misses on wide gaps. Their differences between two substrates under one metal beat predicting none, though for electrons only narrowly without the gaps of over 5 eV, but those between two metals on one substrate didn't: they were 0.44 eV off against 0.38, though 70% of those measured at 0.2 eV or more had the right sign. The works were compared with those of 62 pairs, mostly from liquid drops on ceramics or glass and then raised by 28% (the median by which the solid metals' calculated surface energies exceed their liquids' measured surface tensions), and were 0.76 J/m² too high on average, most of all on nitrides, SiC and diamond, and their differences were worse than predicting none (1.04 against 0.54 J/m²). The dipole is unchecked. Where two metals' barriers were calculated to differ by 0.65 eV or more, the measured difference was typically a third of that, so a ranking of metals is the calculation's, and may not hold in real contacts. The 25 electron barriers that were calculated at 0.6 eV or less, with 1.5 eV or more for holes, were 0.5 eV too low on average. About a fifth of the library was added after this comparison: most of its magnets, ordered alloys and semimetals, every crystal of over 24 atoms, and those with Pr, Nd or a noble gas. Eleven electron barriers with those metals, seven of them Cr's, were then 0.77 eV off, or 0.43 without Cr on BN, which was 2.2 eV too low. Three more were stopped unfinished.", "properties": {"electron barrier": {"bar": "missed, with an error in a change of substrate of 0.63 eV, against a bar of 0.40 and 1.31 for predicting no change", "least_change_taken_as_resolved": "0.65 eV"}, "hole barrier": {"bar": "missed, with an error in a change of substrate of 0.80 eV, against a bar of 0.40 and 1.71 for predicting no change", "least_change_taken_as_resolved": "0.8 eV"}}, "failed": {"a barrier's change between two metals on one substrate": "an error of 0.44 eV, against a bar of 0.40 and 0.38 for predicting no change", "work of separation": "an error in a change of 1.04 J/m², against a bar of 0.45 and 0.54 for predicting no change"}}, "known_limit": "Against measurements of liquid metals on crystals with a gap, this method's works of separation did worse than predicting no change. They are those of ideal, clean faces, and can be many times the measured ones, above all on diamond, SiC and nitrides. Our DFT code often warns that a k-mesh, which is shifted off Γ, lacks the crystal's symmetry. For 107 bulk crystals with that warning, the HSE06 gaps were within 0.1 eV of VASP's. Its effect on the slabs is untested.", "warnings": ["Nothing tests how far the two crystals would react in time, or whether this interface could be grown. Other faces, endings or oxygen contents can give very different values."], "substrate": {"formula": "ZnSnP2", "space_group": "I-42d", "lattice_lengths_A": [5.631, 5.631, 11.285], "face": "(110)", "cells_in_the_ending": 1, "outer_planes_before_relaxing": "ZnSnP₂, ZnSnP₂ at 2.1 Å", "on_the_relaxed_bare_face": "each element's outermost atom lies at a depth of 0.0 Å for P, 0.7 Å for Sn and 0.7 Å for Zn", "hse06_gap_eV": 1.72, "r2scan_rvv10_gap_without_spin_orbit_coupling_eV": 1.29, "spin_orbit_coupling_included": true, "bare_ionisation_energy_eV": 5.61, "bare_electron_affinity_eV": 3.9}, "film": {"formula": "Pt2Si", "space_group": "I4/mmm", "lattice_lengths_A": [3.938, 3.938, 5.954], "face": "(112)", "cells_in_the_ending": 1, "outer_planes_before_relaxing": "Pt₂Si, Pt₂Si at 2.0 Å", "on_the_relaxed_bare_face": "each element's outermost atom lies at a depth of 0.0 Å for Si and 0.1 Å for Pt", "note": "The lattice lengths are the unstrained crystal's, and the bare levels the strained film's.", "bare_work_function_eV": 5.37}, "fit": "2 cells of Pt₂Si(112) on 1 of ZnSnP₂(110), with [3-1-1] along [1-11], in 44.9 Å² and 84 atoms; the film is strained by +1.3% and −2.3% in the plane and +0.8% along its normal", "values": {"electron_barrier_eV": 0.73, "hole_barrier_eV": 0.98, "work_of_separation_J_per_m2": 1.98, "shortest_distance_across_A": 2.32, "interface_dipole_eV": 0.74}, "standard_errors": {}, "definitions": {"electron_barrier_eV": "The substrate's conduction edge less the Fermi level.", "hole_barrier_eV": "The Fermi level less the substrate's valence edge.", "work_of_separation_J_per_m2": "The energy to part the interface into two relaxed slabs, with the film still strained.", "shortest_distance_across_A": "The shortest distance between an atom of the substrate and one of the film.", "interface_dipole_eV": "How far joining raises the film's levels against the substrate's, from where a common vacuum level puts them."}, "search": ["the learned potential PET-MAD, with D3's dispersion, relaxed 32 placings, and has a work of separation of 2.10 J/m² for this one", "ZnSnP₂ ends, before relaxing and in one cell of its face, in ZnSnP₂, ZnSnP₂ at 2.1 Å", "Pt₂Si ends, before relaxing and in one cell of its face, in Pt₂Si, Pt₂Si at 2.0 Å"], "other_endings": [], "bonding": "shortest distance across 2.32 Å (Pt–P, the film's atom first); contacts within 1.17 times their covalent radii and 0.7 Å of both atoms' shortest: Pt–P 8.9 per nm² at 2.32–2.65 Å, Pt–Zn 4.5 per nm² at 2.79–2.96 Å, Si–Sn 2.2 per nm² at 2.82 Å, Pt–Sn 4.5 per nm² at 2.94–2.97 Å", "structure": {"cell_A": [[6.906, 0.0, 0.0], [-2.315, 6.506, 0.0], [0.0, 0.0, 48.0]], "symbols": "P Zn Sn P P Zn Sn P P Zn Sn P P Zn Sn P P Zn Sn P P Zn Sn P P Zn Sn P P Zn Sn P P Zn Sn P P Zn Sn P P Zn Sn P P Zn Sn P Pt Pt Si Pt Pt Si Pt Pt Si Pt Pt Si Pt Pt Si Pt Pt Si Pt Pt Si Pt Pt Si Pt Pt Si Pt Pt Si Pt Pt Si Pt Pt Si", "substrate_atoms": 48, "positions_from_the_learned_potential_A": [[5.89, 0.79, 6.88], [-0.83, 3.08, 7.48], [1.4, 6.22, 7.44], [1.23, 3.89, 6.82], [4.52, 3.98, 8.97], [2.24, 3.29, 8.91], [-2.28, 6.5, 9.03], [2.36, 0.92, 9.14], [1.2, 4.12, 10.93], [1.15, 6.5, 11.06], [5.74, 3.24, 11.05], [5.72, 0.73, 11.13], [2.25, 0.74, 12.94], [0.0, 0.0, 13.03], [2.3, 3.25, 13.03], [4.65, 4.14, 13.12], [5.8, 0.88, 14.93], [-1.16, 3.25, 15.02], [3.45, 0.0, 15.02], [1.09, 4.0, 15.11], [4.55, 4.0, 16.92], [2.3, 3.25, 17.01], [0.0, 0.0, 17.01], [2.35, 0.88, 17.1], [1.19, 4.14, 18.91], [3.45, 0.0, 19.0], [-1.16, 3.25, 19.0], [5.7, 0.74, 19.09], [2.25, 0.74, 20.9], [0.0, 0.0, 20.99], [2.3, 3.25, 20.99], [4.65, 4.14, 21.08], [5.8, 0.88, 22.9], [-1.16, 3.25, 22.98], [3.45, 0.0, 22.98], [1.09, 4.0, 23.07], [4.55, 3.99, 24.87], [2.3, 3.26, 24.95], [4.58, 6.5, 24.98], [2.34, 0.89, 25.06], [1.2, 4.17, 26.84], [3.44, 0.01, 26.95], [-1.12, 3.24, 26.93], [5.69, 0.74, 27.07], [2.35, 0.66, 28.96], [0.08, 0.01, 28.89], [2.37, 3.2, 28.84], [4.73, 4.15, 29.01], [6.74, 0.06, 41.07], [-0.23, 4.98, 41.08], [4.4, 4.15, 41.18], [5.55, 3.34, 39.09], [3.25, 4.97, 39.09], [5.56, 0.9, 39.18], [6.72, 0.11, 37.09], [-0.19, 4.98, 37.09], [4.41, 4.17, 37.1], [5.56, 3.37, 35.08], [3.27, 4.98, 35.07], [5.58, 0.92, 35.08], [6.73, 0.12, 33.05], [-0.19, 5.0, 33.1], [4.41, 4.18, 33.0], [5.58, 3.35, 31.01], [3.24, 5.02, 30.99], [5.55, 0.95, 31.05], [2.13, 3.31, 41.07], [4.38, 1.72, 41.08], [2.1, 0.9, 41.18], [3.26, 0.09, 39.09], [0.95, 1.72, 39.09], [0.95, 4.16, 39.18], [2.11, 3.36, 37.09], [4.42, 1.73, 37.09], [2.12, 0.92, 37.1], [3.27, 0.12, 35.08], [0.97, 1.73, 35.07], [0.97, 4.17, 35.08], [2.11, 3.35, 33.05], [4.42, 1.74, 33.08], [2.11, 0.93, 32.98], [3.3, 0.11, 31.0], [0.96, 1.71, 30.89], [0.91, 4.21, 31.09]], "relaxed_positions_A": [[5.89, 0.79, 6.88], [-0.83, 3.08, 7.48], [1.4, 6.22, 7.44], [1.23, 3.89, 6.82], [4.52, 3.98, 8.97], [2.24, 3.29, 8.91], [-2.28, 6.5, 9.03], [2.36, 0.92, 9.14], [1.2, 4.12, 10.93], [1.15, 6.5, 11.06], [5.74, 3.24, 11.05], [5.72, 0.73, 11.13], [2.25, 0.74, 12.94], [0.0, 0.0, 13.03], [2.3, 3.25, 13.03], [4.65, 4.14, 13.12], [5.8, 0.88, 14.93], [-1.16, 3.25, 15.02], [3.45, 0.0, 15.02], [1.09, 4.0, 15.11], [4.55, 4.0, 16.92], [2.3, 3.25, 17.01], [0.0, 0.0, 17.01], [2.35, 0.88, 17.1], [1.19, 4.14, 18.91], [3.45, 0.0, 19.0], [-1.16, 3.25, 19.0], [5.7, 0.74, 19.09], [2.25, 0.74, 20.9], [0.0, 0.0, 20.99], [2.3, 3.25, 20.99], [4.65, 4.14, 21.08], [5.8, 0.88, 22.9], [-1.16, 3.25, 22.98], [3.45, 0.0, 22.98], [1.09, 4.0, 23.07], [4.56, 3.99, 24.88], [2.32, 3.26, 24.94], [4.59, 6.5, 24.98], [2.34, 0.9, 25.06], [1.22, 4.17, 26.81], [3.45, 0.01, 26.94], [-1.09, 3.24, 26.93], [5.69, 0.74, 27.08], [2.34, 0.7, 28.94], [0.08, 0.02, 28.89], [2.35, 3.23, 28.84], [4.7, 4.17, 28.99], [6.72, 0.05, 41.09], [-0.25, 4.96, 41.1], [4.38, 4.13, 41.2], [5.54, 3.33, 39.1], [3.23, 4.95, 39.1], [5.55, 0.89, 39.19], [6.7, 0.09, 37.1], [-0.2, 4.97, 37.1], [4.4, 4.16, 37.12], [5.55, 3.36, 35.08], [3.25, 4.96, 35.07], [5.56, 0.91, 35.1], [6.72, 0.11, 33.08], [-0.2, 4.99, 33.09], [4.4, 4.17, 33.01], [5.56, 3.37, 30.99], [3.25, 5.04, 31.02], [5.54, 0.97, 31.07], [2.11, 3.3, 41.09], [4.36, 1.71, 41.1], [2.09, 0.88, 41.2], [3.24, 0.07, 39.1], [0.94, 1.7, 39.1], [0.93, 4.14, 39.19], [2.09, 3.35, 37.1], [4.41, 1.71, 37.1], [2.1, 0.91, 37.12], [3.25, 0.11, 35.08], [0.96, 1.72, 35.08], [0.95, 4.16, 35.09], [2.1, 3.35, 33.05], [4.41, 1.74, 33.09], [2.1, 0.92, 32.99], [3.28, 0.12, 30.99], [0.94, 1.72, 30.94], [0.92, 4.21, 31.08]], "largest_force_eV_per_A": 0.011}, "run_times": ["structure search with the learned potential PET-MAD and D3 (84 atoms): 197 s on 16 vCPUs (AMD EPYC).", "r²SCAN+rVV10 potentials and edges of a bulk crystal in our DFT code (8 atoms): 7 s on 16 vCPUs (AMD EPYC).", "HSE06 band edges of a bulk crystal in our DFT code (8 atoms): 9 s on 16 vCPUs (AMD EPYC).", "r²SCAN+rVV10 relaxation of a slab in our DFT code, 3 runs (36 to 84 atoms): 41 to 287 s each on 16 vCPUs (AMD EPYC, Intel Xeon).", "r²SCAN+rVV10 single point of a slab in our DFT code, 3 runs (36 to 84 atoms): 71 to 173 s each on 16 vCPUs (AMD EPYC, Intel Xeon)."]}